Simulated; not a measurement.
{"material": "Amm2 KNbO₃(010) on F-43m ZnSe(110)", "family": "junctions of semiconductors and insulators", "design": {"substrate": "ZnSe", "film": "KNbO3", "fit": 1}, "method": "One abrupt interface between two stoichiometric slabs in vacuum, at 0 K, with the film strained to the substrate. Indices are on the axes of each space group's standard setting. Each crystal was relaxed beforehand in r²SCAN+rVV10 in VASP. The learned potential PET-MAD ranked its faces and endings, and with D3 chose the arrangement, and but for magnetic metals and some other magnets set the film's thinning and inner displacements and each slab's far face, which DFT holds as they are. r²SCAN+rVV10 in our DFT code (PAW, 480 eV, dipole correction) relaxed up to 6 Å on each side of the interface, and the same atoms of each slab alone, for up to three pairs of endings. The values are those of the pair with the highest work of separation less the cost of its two cuts, which is the potential's less what the bare slabs gain in DFT. Band edges are those of the unstrained bulk crystals in HSE06, plus any spin–orbit shift from r²SCAN in VASP, lined up by the atoms' potentials in each slab's middle, and followed to the interface along any field there.", "check_against_measurements": {"summary": "The valence offsets were compared with published measurements on 103 pairs, whatever face was measured, and the conduction offsets on 40, many of them derived from measured gaps. They were 0.91 and 0.93 eV off (root mean square). Half of the valence offsets were within 0.38 eV, but 19 missed by over 1 eV, and the worst by 3.9 eV. Sorted afterwards, those with a face that is said to be made neutral by a partly filled plane, or with a warning of a field, did no better than predicting no change, and those with a gap of over 6 eV were about 1.2 eV off. The work and the dipole are unchecked. About a fifth of the library was added after this comparison: most of its magnets, ordered alloys and semimetals, every crystal of over 24 atoms, and those with Pr, Nd or a noble gas.", "properties": {"valence offset": {"bar": "missed, with a mean error in a change of 0.92 eV, against a bar of 0.35 and 1.76 for predicting no change", "least_change_taken_as_resolved": "0.95 eV"}, "conduction offset": {"bar": "missed, with a mean error in a change of 0.70 eV, against a bar of 0.35 and 1.42 for predicting no change", "least_change_taken_as_resolved": "0.95 eV"}}}, "known_limit": "Our DFT code often warns that a k-mesh, which is shifted off Γ, lacks the crystal's symmetry. For 107 bulk crystals with that warning, the HSE06 gaps were within 0.1 eV of VASP's. Its effect on the slabs is untested.", "warnings": ["Nothing tests how far the two crystals would react in time, or whether this interface could be grown. Other faces, endings or oxygen contents can give very different values."], "caution": "Some of these results are doubtful; see the notes after them.", "substrate": {"formula": "ZnSe", "space_group": "F-43m", "lattice_lengths_A": [5.645, 5.645, 5.645], "face": "(110)", "cells_in_the_ending": 1, "outer_planes_before_relaxing": "ZnSe, ZnSe at 2.0 Å", "on_the_relaxed_bare_face": "each element's outermost atom lies at a depth of 0.0 Å for Se and 0.6 Å for Zn", "hse06_gap_eV": 2.34, "r2scan_rvv10_gap_without_spin_orbit_coupling_eV": 1.87, "spin_orbit_coupling_included": true, "bare_ionisation_energy_eV": 6.18, "bare_electron_affinity_eV": 3.84}, "film": {"formula": "KNbO3", "space_group": "Amm2", "lattice_lengths_A": [3.965, 5.683, 5.701], "face": "(010)", "cells_in_the_ending": 1, "outer_planes_before_relaxing": "O, KNbO at 1.4 Å, O₂ at 2.8 Å (the cut goes through a plane of O₂, and leaves it partly filled, with O)", "on_the_relaxed_bare_face": "each element's outermost atom lies at a depth of 0.0 Å for O, 0.9 Å for K and 1.4 Å for Nb", "note": "The lattice lengths are the unstrained crystal's, and the bare levels the strained film's.", "hse06_gap_eV": 3.29, "r2scan_rvv10_gap_without_spin_orbit_coupling_eV": 2.38, "spin_orbit_coupling_included": true, "bare_ionisation_energy_eV": 7.59, "bare_electron_affinity_eV": 4.3}, "fit": "1 cell of KNbO₃(010) on 1 of ZnSe(110), with [100] along [1-10], in 22.5 Å² and 55 atoms; the film is strained by +0.7% and −1.0% in the plane and +0.7% along its normal", "values": {"valence_offset_eV": -3.2, "conduction_offset_eV": -2.25, "work_of_separation_J_per_m2": 0.8, "shortest_distance_across_A": 2.06, "interface_dipole_eV": -1.79, "alignment": "staggered (type II), with the lower conduction edge in KNbO₃ and the higher valence edge in ZnSe"}, "standard_errors": {"valence_offset_eV": 0.2, "conduction_offset_eV": 0.2, "interface_dipole_eV": 0.2}, "definitions": {"valence_offset_eV": "The film's valence edge less the substrate's.", "conduction_offset_eV": "The film's conduction edge less the substrate's.", "work_of_separation_J_per_m2": "The energy to part the interface into two relaxed slabs, with the film still strained.", "shortest_distance_across_A": "The shortest distance between an atom of the substrate and one of the film.", "interface_dipole_eV": "How far joining raises the film's levels against the substrate's, from where a common vacuum level puts them.", "standard_errors": "Rough allowances for tied endings, a field in a slab, charge in r²SCAN's bands or a semimetal's gap on the k-mesh. They aren't statistical, and leave out the method's own error."}, "search": ["the learned potential PET-MAD, with D3's dispersion, relaxed 32 placings, and has a work of separation of 0.86 J/m² for this one", "ZnSe ends, before relaxing and in one cell of its face, in ZnSe, ZnSe at 2.0 Å", "KNbO₃ ends, before relaxing and in one cell of its face, in O, KNbO at 1.4 Å, O₂ at 2.8 Å (the cut goes through a plane of O₂, and leaves it partly filled, with O)"], "other_endings": [], "bonding": "shortest distance across 2.06 Å (O–Zn, the film's atom first); contacts within 1.17 times their covalent radii and 0.7 Å of both atoms' shortest: O–Zn 4.4 per nm² at 2.06 Å, K–Se 4.4 per nm² at 3.14 Å", "structure": {"cell_A": [[3.991, 0.0, 0.0], [0.0, 5.645, 0.0], [0.0, 0.0, 53.76]], "symbols": "Zn Se Zn Se Zn Se Zn Se Zn Se Zn Se Zn Se Zn Se Zn Se Zn Se O K Nb O O O K Nb O O O K Nb O O O K Nb O O O K Nb O O O K Nb O O O K Nb O O", "substrate_atoms": 20, "positions_from_the_learned_potential_A": [[1.99, 3.24, 7.72], [3.99, 4.36, 7.09], [0.0, 5.63, 9.16], [2.0, 1.41, 9.26], [2.0, 2.83, 11.26], [0.0, 4.25, 11.22], [0.0, 0.0, 13.23], [2.0, 1.41, 13.23], [2.0, 2.82, 15.23], [0.0, 4.23, 15.23], [0.0, 0.0, 17.22], [2.0, 1.41, 17.22], [2.0, 2.82, 19.22], [0.0, 4.23, 19.22], [0.0, 0.0, 21.23], [2.0, 1.41, 21.2], [2.0, 2.81, 23.23], [3.99, 4.23, 23.2], [3.99, 0.13, 25.07], [1.99, 1.5, 25.23], [3.88, 4.64, 46.67], [1.88, 3.12, 45.74], [3.86, 0.12, 45.31], [1.88, 0.49, 45.4], [3.86, 4.64, 43.87], [3.87, 1.91, 44.1], [1.9, 0.27, 42.52], [3.98, 2.98, 42.57], [1.87, 3.16, 42.54], [3.87, 1.75, 41.14], [3.88, 4.58, 41.13], [1.88, 3.06, 39.7], [3.87, 0.13, 39.7], [1.88, 0.34, 39.7], [3.87, 4.58, 38.28], [3.88, 1.76, 38.27], [1.88, 0.24, 36.84], [3.87, 2.96, 36.84], [1.88, 3.17, 36.84], [3.87, 1.75, 35.42], [3.88, 4.58, 35.41], [1.88, 3.06, 33.98], [3.87, 0.13, 33.98], [1.88, 0.34, 33.98], [3.88, 4.52, 32.58], [3.88, 1.69, 32.46], [1.85, 0.26, 31.19], [3.78, 3.0, 31.12], [1.9, 3.15, 31.13], [3.91, 1.96, 29.53], [3.88, 4.64, 29.79], [1.86, 3.22, 27.9], [3.81, 0.22, 28.44], [1.9, 0.47, 28.43], [3.92, 4.89, 26.9]], "relaxed_positions_A": [[1.99, 3.24, 7.72], [3.99, 4.36, 7.09], [0.0, 5.63, 9.16], [2.0, 1.41, 9.26], [2.0, 2.83, 11.26], [0.0, 4.25, 11.22], [0.0, 0.0, 13.23], [2.0, 1.41, 13.23], [2.0, 2.82, 15.23], [0.0, 4.23, 15.23], [0.0, 0.0, 17.22], [2.0, 1.41, 17.22], [2.0, 2.82, 19.22], [0.0, 4.23, 19.22], [0.01, -0.0, 21.21], [2.0, 1.41, 21.21], [2.01, 2.79, 23.23], [4.0, 4.21, 23.2], [4.0, 0.1, 25.05], [2.01, 1.48, 25.26], [3.87, 4.67, 46.64], [1.88, 3.16, 45.71], [3.85, 0.15, 45.28], [1.87, 0.52, 45.37], [3.86, 4.67, 43.84], [3.87, 1.95, 44.06], [1.89, 0.3, 42.48], [3.97, 3.01, 42.53], [1.86, 3.2, 42.51], [3.87, 1.79, 41.11], [3.87, 4.62, 41.1], [1.87, 3.09, 39.67], [3.87, 0.17, 39.67], [1.87, 0.38, 39.67], [3.87, 4.61, 38.25], [3.87, 1.79, 38.24], [1.87, 0.27, 36.81], [3.87, 2.99, 36.81], [1.87, 3.2, 36.81], [3.87, 1.79, 35.39], [3.87, 4.62, 35.38], [1.87, 3.09, 33.95], [3.87, 0.17, 33.95], [1.87, 0.38, 33.95], [3.87, 4.54, 32.57], [3.87, 1.71, 32.45], [1.84, 0.27, 31.17], [3.78, 3.02, 31.08], [1.89, 3.17, 31.13], [3.9, 1.98, 29.52], [3.88, 4.67, 29.8], [1.85, 3.23, 27.86], [3.8, 0.22, 28.41], [1.89, 0.48, 28.44], [3.91, 4.86, 26.91]], "largest_force_eV_per_A": 0.012}, "notes_on_the_results": {"warnings": ["KNbO₃'s bare levels, and so the dipole, are those of its partly filled plane, and may be far from a real surface's. So may the line-up, where the crystals hardly bond.", "In r²SCAN's narrower gaps the two crystals' bands overlap, so charge that passes between them may make the offsets too small."]}, "run_times": ["structure search with the learned potential PET-MAD and D3 (55 atoms): 176 s on 16 vCPUs (AMD EPYC).", "r²SCAN+rVV10 potentials and edges of a bulk crystal in our DFT code, 2 runs (2 to 5 atoms): 5 to 8 s each on 16 vCPUs (Intel Xeon).", "HSE06 band edges of a bulk crystal in our DFT code, 2 runs (2 to 5 atoms): 6 s each on 16 vCPUs (AMD EPYC).", "r²SCAN+rVV10 relaxation of a slab in our DFT code, 3 runs (20 to 55 atoms): 17 to 119 s each on 16 vCPUs (AMD EPYC, Intel Xeon).", "r²SCAN+rVV10 single point of a slab in our DFT code, 3 runs (20 to 55 atoms): 9 to 71 s each on 16 vCPUs (AMD EPYC, Intel Xeon)."]}